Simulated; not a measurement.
{"formula": "Hf3Rh4Cu", "space_group": "Pmmm", "property": "plasma frequency and Fermi velocity", "method": {"name": "r²SCAN", "program": "The DFT code and BoltzTraP2 26.3.1", "known_error": "In our tests on 28 metals, its plasma frequencies missed the measured ones by 13% in the median and were mostly too high, most of all in the magnets Fe and FeSn, at 1.7 and 2.6 times the measured."}, "notes": ["BoltzTraP2 interpolated the bands from 690 irreducible k-points. The sums over the Fermi surface are at 300 K, without spin–orbit coupling. The plasma frequency is Drude's, unscreened. All electrons are taken to have one mean free path λ, which isn't calculated. Correlations that make electrons heavier are left out."], "structure": {"cell": {"a": 3.51, "b": 4.232, "c": 8.595}, "sites": [["Hf", "1a", 0, 0, 0], ["Hf", "2r", 0, 0.5, 0.2747], ["Rh", "1f", 0.5, 0.5, 0], ["Rh", "1h", 0.5, 0.5, 0.5], ["Rh", "2s", 0.5, 0, 0.2539], ["Cu", "1c", 0, 0, 0.5]], "relaxed_in": "r²SCAN", "starting_structure": "a guess, made by putting other elements into another crystal's structure, and relaxing or resizing it with learned potentials"}, "values": {"plasma_frequency_eV": 4.18, "rms_fermi_velocity_1e5_m_per_s": 6.2, "resistivity_times_mean_free_path_1e-16_ohm_m2": 17.9, "lowest_plasma_frequency_eV": 3.36, "highest_plasma_frequency_eV": 5.37, "resistivity_times_mean_free_path_along_best_axis_1e-16_ohm_m2": 10.8, "resistivity_times_mean_free_path_along_worst_axis_1e-16_ohm_m2": 26.9}, "ground_state": {"method": "r²SCAN", "program": "dft", "energy_above_hull_meV_per_atom": 0, "magnetic_order": "none"}, "notes_on_the_results": {"notes": ["The plasma frequency is 5.37 eV along a, 3.53 along b and 3.36 along c, with a root mean square of 4.18. On their own k-mesh, these sums have 0.28 states per eV and atom at the Fermi level.", "The resistivity times λ is 10.8 × 10⁻¹⁶ Ω m² along a, 26.2 along b and 26.9 along c, with a harmonic mean of 17.9."]}, "run_times": {"this_property": ["r²SCAN single point with band energies (8 atoms, 336 k-points, bands at 112 k-points): 25 s on 4 vCPUs (AMD EPYC).", "r²SCAN single point with band energies, 4 runs (8 atoms, 336 k-points): from 14 s to 17 s (both of those: bands at 320 k-points) on 16 vCPUs (AMD EPYC), summing to 62 s.", "BoltzTraP2, band interpolation and Boltzmann transport, 3 runs (8 atoms): from 7 s (7 bands, 112 irreducible k-points) to 11 s (7 bands, 690 irreducible k-points) on 4 vCPUs (AMD EPYC), summing to 25 s.", "Together these used 20 vCPU-minutes."]}}